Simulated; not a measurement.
{"property": "local vibrational modes of a defect", "host": "bixbyite In₂O₃", "formula": "In2O3", "defect": "Na on a site of In", "symbol": "Na_In", "charge": "0", "space_group_of_the_host": "Ia-3", "series": ["Local modes of an atom on a site of In in bixbyite In₂O₃", "Local modes of Na_In in bixbyite In₂O₃, by charge", "Local modes of Na_In(0) across hosts"], "method": "Every value is calculated by DFT, and not measured, in the plane-wave PAW program VASP 6.6.1, and is in the meta-GGA r²SCAN unless it's under another method's name. The cell has 80 sites, on the lattice of r²SCAN in our DFT code, with one mean-value k-point, a cutoff of 500 eV and the PAW files In_d, Na_pv and O_GW_new. Each run began with a rough one in PBEsol. The form and spin that it starts from were the lowest at this charge in HSE06, in a search of many sites, shapes and spins in our DFT code, in which this charge is stable for some Fermi levels. That leaves out states whose carrier spreads into the host's bands. Such a search misses a lower form in about 4% of cases. r²SCAN relaxed that start, and moved each light atom (Na#2 and O#1) by ±0.02 Å along three axes. The other force constants began as the perfect supercell's in r²SCAN, with guessed springs for new bonds. Those that a local mode needs were then calculated, by further moves along it, until at least 95% of it lay along calculated moves. That analysis is by our own code. To compare methods, the screened hybrid HSE06 and the GGAs PBEsol and RPBE were each set to relax the defect in that cell, and to move it there along the highest of those modes, up to three (only the highest of a degenerate set), allowing for a small change in their shape. All keep that one lattice. Each method's own would change its values. There is no dispersion term, spin–orbit coupling, temperature or zero-point expansion of the lattice.", "lab_check": "For modes of heavier atoms, r²SCAN passed a check against 45 measured lines in semiconductors, with none in an oxide. It found no mode for one. Its harmonic values of the rest were 2.0% off on average and 9% at worst, and its changes between defects in one host were 8% off, with the right sign in 269 of the 270 that were over 3%. HSE06 was about 2% off, and PBEsol and RPBE 3 to 4% too low. Over both H and heavier atoms, 45 isotope shifts were 4.6% off. Most of the measured lines were read in abstracts, reviews and tables, and no mode in a gap of the host's bands was among them.", "known_error": "In 95 defects in oxides, nitrides and other crystals with wide gaps, a cell of about twice this size changed local modes by 0.5% on average and 2.6% at most, but for one that relaxed otherwise. A 2×2×2 k-mesh changed those of about 120 defects by 0.2% on average and 3% at most. Harder PAW files at 950 eV changed 115 defects' modes by 0.5% on average and 7% at most. Moving every atom changed three defects' by at most 0.2%. A mode near a band's edge can count as local in one cell and not in another, and one can be missed if it's weakly localised, above all in a gap, or if it lies mostly on a displaced neighbour. Under 1,000 cm⁻¹ HSE06's values, which come from its forces, are now and then rough. ", "definitions": "A local mode here lies outside the perfect crystal's phonon bands (over 1% above their top, or in a gap and 2.5% clear of them), and has at least 30% of its kinetic energy on the light atoms and their neighbours. The defect's other atoms may have modes of their own, which are given apart, and only where they were calculated and lie over 2% above the bands. The point group is that of the atoms within about 3 Å of the defect, to 0.05 Å. Modes that it makes degenerate are given as one, at their mean, since the cell's shape and its k-points can split them, and can lower the point group too. Wavenumbers are harmonic unless they're called anharmonic, and are for each element's commonest isotope. Whether a mode shows in infrared absorption or Raman scattering isn't calculated. A light atom's force constants and own wavenumbers are with every other atom held, along its three principal axes, and aren't lines of a spectrum. Its quartiles are those of the wavenumbers among which its kinetic energy along that axis is shared once all atoms move. Inside the host's bands these are rough, since they rest mostly on the perfect crystal's force constants, and are no sharp lines. A small v is a vacancy.", "notes": ["The perfect host's force constants were calculated with the PAW file In_d_GW in place of In_d.", "In the run with a net spin of 2 μB the energy stopped changing before the density was self-consistent, so that energy is rough."], "structure_in_r²SCAN": {"shape": "One Na lies on a 6-fold site of In, with 6 O at 2.21 to 2.29 Å. Of the host's other atoms, these have drawn together: O–O from 2.96 to 1.51 Å. Of the host's other atoms, these have drawn apart: In–O from 2.23 to 3.11 Å and O–In from 2.23 to 3.11 Å.", "point_group": "C2", "atoms_Å": {"O#1": "0.000 0.000 0.000", "Na#2": "-2.079 0.503 -0.561", "O#3": "-0.001 1.007 -1.122", "O#4": "-3.085 2.027 -1.853", "O#5": "-3.086 -1.022 0.730", "O#6": "-2.714 -0.918 -2.243", "O#7": "-2.713 1.923 1.123", "In#8": "1.054 0.570 1.962", "In#9": "1.079 -2.049 -0.296"}, "largest_force_left_eV/Å": 0.005}, "electrons_in_r²SCAN": {"net_spin_μB": 0, "least_gap_within_one_spin_at_the_k_point_eV": 2.22, "energies_of_other_net_spins_above_it_unrelaxed_eV": {"2 μB": 2.41}}, "top_of_the_host's_phonon_bands_in_r²SCAN": "628 cm⁻¹, from the force constants of a perfect cell of 160 sites. Those lack the long-range field of the longest longitudinal optical waves, which may lie higher, or in a gap. Without that field a gap among the optical bands can also close, and a mode in it then isn't listed.", "local_modes": [{"r²SCAN_wavenumber_cm⁻¹": 807, "degeneracy": 1, "lies": "28% above the host's phonon bands", "motion": "It mainly stretches O#3–O#1.", "shares_of_its_kinetic_energy": {"O#1": 0.5, "O#3": 0.5}, "moves_for_a_longest_of_1": {"O#1": "0.10 -0.66 0.74", "O#3": "0.10 0.66 -0.74"}, "changes_of_bonds_with_those_moves": {"O#1–Na#2": 0.47, "Na#2–O#3": 0.47, "O#1–O#3": 1.99, "O#1–In#8": -0.52, "O#1–In#9": -0.54}, "direction_of_O#1's_move": "7° from a ⟨110⟩ direction", "isotopes_in_r²SCAN": [{"change": "¹⁸O in place of ¹⁶O at O#1", "wavenumber_cm⁻¹": 784, "shift_cm⁻¹": -22.6}, {"change": "¹⁸O in place of ¹⁶O at O#3", "wavenumber_cm⁻¹": 784, "shift_cm⁻¹": -22.4}], "by_method_cm⁻¹": {"r²SCAN": 807, "HSE06": 901, "PBEsol": 808, "RPBE": 778}, "methods'_range_as_%_of_their_mean": 15.0}], "light_atoms_in_r²SCAN": [{"atom": "Na#2", "neighbours_Å": {"O#1": 2.211, "O#3": 2.211, "O#4": 2.237, "O#5": 2.237, "O#6": 2.292, "O#7": 2.292}, "principal_axes": [{"axis": "-1.00 0.01 0.00", "force_constant_eV/Å²": 8.63, "own_wavenumber_cm⁻¹": 319, "quartiles_cm⁻¹": [230, 290, 390]}, {"axis": "-0.01 -0.70 0.72", "force_constant_eV/Å²": 7.52, "own_wavenumber_cm⁻¹": 298, "quartiles_cm⁻¹": [230, 260, 340]}, {"axis": "0.00 0.72 0.70", "force_constant_eV/Å²": 5.02, "own_wavenumber_cm⁻¹": 244, "quartiles_cm⁻¹": [190, 230, 270]}]}, {"atom": "O#1", "neighbours_Å": {"O#3": 1.508, "Na#2": 2.211, "In#8": 2.298, "In#9": 2.334}, "principal_axes": [{"axis": "-0.18 0.65 -0.74", "force_constant_eV/Å²": 21.0, "own_wavenumber_cm⁻¹": 598, "quartiles_cm⁻¹": [200, 580, 810]}, {"axis": "-0.40 0.64 0.66", "force_constant_eV/Å²": 7.03, "own_wavenumber_cm⁻¹": 346, "quartiles_cm⁻¹": [250, 350, 410]}, {"axis": "0.90 0.41 0.14", "force_constant_eV/Å²": 7.0, "own_wavenumber_cm⁻¹": 345, "quartiles_cm⁻¹": [250, 360, 400]}]}], "bonds_by_method_Å": {"mean from Na#2 to O#1, O#3, O#4, O#5, O#6 and O#7": {"r²SCAN": 2.247, "HSE06": 2.261, "PBEsol": 2.253, "RPBE": 2.236}, "O#1–O#3": {"r²SCAN": 1.508, "HSE06": 1.472, "PBEsol": 1.492, "RPBE": 1.516}}, "host_crystal": {"primitive_cell_Å": ["5.0785 5.0785 5.0785", "5.0785 -5.0785 -5.0785", "-5.0785 5.0785 -5.0785"], "supercell_matrices": {"80 sites": [[1, 0, 1], [0, 1, 1], [-1, -1, 0]]}}, "run_times": ["r²SCAN relaxation, force constants and local modes, in VASP, in the small cell (80 atoms): 5,861 s on 16 vCPUs (AMD EPYC).", "HSE06 relaxation and displacements, in VASP, in the small cell (80 atoms): 1,842 s on 32 vCPUs (AMD EPYC).", "PBEsol relaxation and displacements, in VASP, in the small cell (80 atoms): 424 s on 16 vCPUs (AMD EPYC).", "RPBE relaxation and displacements, in VASP, in the small cell (80 atoms): 608 s on 16 vCPUs (AMD EPYC).", "r²SCAN single point at another spin, in VASP, in the small cell (80 atoms): 305 s on 16 vCPUs (AMD EPYC)."]}